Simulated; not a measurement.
{"formula": "RhSF", "space_group": "P3m1", "property": "effective masses", "method": {"name": "r²SCAN+rVV10 without spin–orbit coupling or phonons, as the bare bands' conductivity masses, averaged over each edge's carriers at 300 K", "program": "The DFT code and BoltzTraP2 26.3.1", "known_error": "We have no test on the edges of a gap that may lie between d levels, whose masses depend strongly on the functional."}, "notes": ["A carrier's mass is the harmonic mean over directions.", "The distance to the next band is the least at one k-point, among the states within 0.1 eV of the edge.", "The remaining notes are on the crystal's structure and ground state.", "In our tests on compounds of Rh, Ir, Pd, Pt or Au with oxygen or a halogen, the gap in r²SCAN+rVV10 was typically 30 to 50% narrower than HSE06's, which may itself be too wide."], "caution": "Some of these results are doubtful; see the notes after them.", "structure": {"cell": {"a": 3.276, "c": 4.817}, "sites": [["Rh", "1a", 0, 0, 0], ["S", "1b", "1/3", "2/3", 0.2467], ["F", "1c", "2/3", "1/3", 0.7524]], "relaxed_in": "r²SCAN+rVV10", "starting_structure": "a guess, made by putting other elements into another crystal's structure, and relaxing or resizing it with learned potentials"}, "values": {"electron_mass_mₑ": 1.6, "electron_masses_by_direction_mₑ": {"in the ab plane": 1.7, "along c": 1.5}, "electron_density_of_states_mass_mₑ": 2.6, "effective_density_of_conduction_states_at_300_K_per_cm3": 1e+20, "conduction_bottom_at": "K", "distance_to_the_next_conduction_band_eV": 1.04, "hole_mass_mₑ": 1.2, "hole_masses_by_direction_mₑ": {"in the ab plane": 1.7, "along c": 0.81}, "hole_density_of_states_mass_mₑ": 1.3, "effective_density_of_valence_states_at_300_K_per_cm3": 3.6e+19, "valence_top_at": "Γ", "distance_to_the_next_valence_band_eV": 1.86}, "ground_state": {"method": "r²SCAN+rVV10", "program": "dft", "energy_above_hull_meV_per_atom": 0, "magnetic_order": "none"}, "notes_on_the_results": {"notes": ["The gap of these bands, 1.17 eV, is well under HSE06's with spin–orbit coupling, 1.98, but HSE06 can overstate the gaps of such compounds, so either may be the nearer."]}, "run_times": {"this_property": ["r²SCAN+rVV10 single point with band energies, 5 runs (3 atoms, 240 k-points): from 5 s (bands at 44 k-points) to 7 s (bands at 320 k-points) on 4 vCPUs, summing to 33 s.", "BoltzTraP2, band interpolation and Boltzmann transport (3 atoms, 2 bands, 464 irreducible k-points): 12 s on 4 vCPUs (AMD EPYC).", "Together these used 3.0 vCPU-minutes."]}}